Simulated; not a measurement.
{"material": "amorphous Si₆₅Al₃₀Sr₅ oxide", "family": "silicate, aluminate and oxynitride glasses", "design": {"Al": 30, "Mg": 0, "Sr": 5, "La": 0, "Y": 0, "Sc": 0, "Ta": 0, "Ti": 0, "nitrogen": 0}, "nominal_atomic_percent": {"Si": 23.21, "Al": 10.71, "Sr": 1.79, "O": 64.29}, "method": "One small cell of this glass, which a learned potential quenched from the melt. r²SCAN in the DFT code relaxed the atoms without spin, in a cell whose volume the potential had set, and HSE06 was run on the result. A gap lies between a cell's highest filled and lowest empty levels at Γ, so tail and defect states count. The formation energy is from the elements' crystals and O₂ and N₂ molecules, with no correction. The quench is many orders of magnitude faster than any real melt's, and the glass has no hydrogen or pores, so a deposited film may be denser or lighter. This composition may crystallise or unmix when it is really melted.", "check_against_measurements": "None of these values has been checked against measurements.", "atoms_in_the_cell": {"Al": 8, "O": 50, "Si": 18, "Sr": 2}, "shows_crystalline_order": false, "formation_energy_ev_per_atom": -2.993, "r2scan_gap_ev": 4.764, "hse06_gap_ev": 5.875, "relaxation": {"converged": true, "steps": 7, "energy_change_ev": -0.093, "largest_force_left_ev_per_angstrom": 0.038}, "structure_from_the_learned_potential": {"cubic_cell_side_angstrom": 10.417, "positions_angstrom": {"Al": [[6.457, 0.157, 6.551], [5.495, 9.51, 0.111], [3.013, 4.013, 3.804], [0.976, 1.884, 5.207], [7.254, 0.812, 2.087], [5.794, 8.971, 4.087], [10.396, 8.229, 2.525], [7.049, 7.241, 5.76]], "O": [[6.351, 8.942, 5.83], [7.395, 0.307, 8.02], [0.091, 5.138, 4.589], [4.657, 0.014, 9.301], [0.583, 1.88, 3.498], [8.657, 7.405, 5.219], [3.837, 2.865, 2.77], [1.923, 4.878, 2.787], [5.63, 4.898, 2.399], [8.822, 8.93, 9.171], [6.615, 8.11, 0.04], [7.871, 3.617, 6.668], [4.518, 0.427, 6.742], [8.926, 4.794, 8.737], [4.23, 9.789, 4.25], [4.208, 5.058, 4.499], [5.991, 7.074, 4.221], [7.182, 1.364, 5.578], [3.031, 8.688, 6.275], [9.899, 1.965, 6.092], [3.972, 7.046, 2.713], [2.236, 0.683, 5.306], [10.4, 8.976, 4.109], [1.713, 8.537, 1.93], [2.233, 6.08, 5.929], [1.405, 0.684, 0.173], [9.952, 3.929, 2.216], [10.231, 0.465, 8.534], [0.497, 2.903, 9.19], [0.524, 7.925, 6.557], [2.35, 1.098, 8.217], [9.171, 9.632, 6.507], [1.982, 3.478, 5.251], [4.12, 9.145, 1.167], [4.739, 3.538, 0.357], [7.091, 6.11, 7.053], [2.356, 7.257, 8.293], [1.048, 5.422, 9.54], [10.276, 6.535, 2.367], [4.519, 2.541, 8.349], [3.697, 5.009, 8.923], [6.735, 9.865, 3.012], [8.582, 2.987, 4.142], [2.9, 6.899, 0.291], [6.327, 4.347, 8.778], [0.518, 4.544, 7.15], [8.874, 1.409, 2.039], [9.257, 8.743, 1.223], [7.131, 10.397, 0.467], [6.235, 2.205, 2.033]], "Si": [[7.992, 8.958, 0.206], [3.988, 1.031, 8.276], [3.189, 7.871, 1.573], [3.442, 10.107, 5.611], [2.556, 6.035, 9.383], [0.082, 4.391, 8.692], [8.878, 10.126, 8.018], [7.561, 4.752, 7.783], [2.056, 7.491, 6.7], [4.978, 5.982, 3.454], [4.863, 3.878, 9.215], [1.164, 4.862, 5.74], [8.384, 2.44, 5.662], [1.024, 1.37, 9.203], [5.169, 3.367, 1.919], [0.352, 5.144, 2.941], [9.783, 8.486, 5.518], [9.583, 2.513, 2.937]], "Sr": [[0.822, 8.761, 9.886], [2.526, 0.645, 2.362]]}}, "structure_relaxed_by_dft": {"cubic_cell_side_angstrom": 10.417, "positions_angstrom": {"Al": [[6.509, 0.148, 6.542], [5.5, 9.49, 0.114], [3.033, 4.042, 3.821], [0.991, 1.9, 5.188], [7.278, 0.814, 2.09], [5.822, 8.982, 4.091], [10.379, 8.23, 2.563], [7.062, 7.224, 5.752]], "O": [[6.373, 8.932, 5.835], [7.387, 0.326, 8.037], [0.038, 5.093, 4.579], [4.634, 0.015, 9.327], [0.611, 1.919, 3.48], [8.67, 7.401, 5.211], [3.847, 2.887, 2.788], [1.922, 4.896, 2.819], [5.641, 4.904, 2.398], [8.815, 8.934, 9.193], [6.617, 8.092, 0.04], [7.88, 3.609, 6.654], [4.531, 0.421, 6.755], [8.924, 4.792, 8.73], [4.256, 9.795, 4.264], [4.232, 5.096, 4.506], [6.009, 7.089, 4.196], [7.221, 1.34, 5.553], [3.023, 8.688, 6.275], [9.917, 1.975, 6.077], [3.975, 7.039, 2.686], [2.243, 0.682, 5.298], [10.402, 8.993, 4.137], [1.705, 8.556, 1.95], [2.167, 6.117, 5.86], [1.389, 0.688, 0.158], [9.957, 3.931, 2.176], [10.237, 0.443, 8.519], [0.495, 2.887, 9.157], [0.508, 7.967, 6.592], [2.355, 1.091, 8.209], [9.1, 9.625, 6.515], [1.995, 3.498, 5.255], [4.101, 9.132, 1.15], [4.751, 3.517, 0.377], [7.091, 6.101, 7.051], [2.346, 7.22, 8.272], [1.041, 5.39, 9.55], [10.275, 6.541, 2.386], [4.511, 2.539, 8.369], [3.7, 5.004, 8.959], [6.775, 9.856, 3.019], [8.593, 2.972, 4.119], [2.832, 6.911, 0.288], [6.333, 4.329, 8.772], [0.519, 4.567, 7.146], [8.911, 1.387, 2.035], [9.25, 8.745, 1.24], [7.119, 10.385, 0.478], [6.241, 2.199, 2.071]], "Si": [[7.982, 8.952, 0.23], [3.987, 1.024, 8.282], [3.166, 7.871, 1.575], [3.452, 10.108, 5.616], [2.536, 6.022, 9.386], [0.073, 4.378, 8.68], [8.862, 10.122, 8.035], [7.559, 4.735, 7.768], [2.033, 7.49, 6.69], [4.995, 5.994, 3.438], [4.869, 3.868, 9.235], [1.137, 4.86, 5.718], [8.4, 2.444, 5.637], [1.017, 1.357, 9.178], [5.189, 3.369, 1.944], [0.335, 5.137, 2.936], [9.768, 8.499, 5.537], [9.594, 2.523, 2.91]], "Sr": [[0.793, 8.771, 9.925], [2.532, 0.69, 2.321]]}}, "run_times": ["a learned potential's quench at 7 K/ps in LAMMPS, 4 melts to a run, 4 runs (398 to 403 atoms): 4,195 to 5,636 s each on 4 vCPUs (AMD EPYC).", "a learned potential's quench of 6 small cells in LAMMPS (78 atoms): 457 s on 4 vCPUs (AMD EPYC).", "r²SCAN relaxation, 6 runs (78 to 81 atoms): 29 to 48 s each on 16 vCPUs (AMD EPYC, Intel Xeon).", "r²SCAN single point, 6 runs (78 to 81 atoms): 6 to 12 s each on 16 vCPUs (AMD EPYC).", "HSE06 single point, 6 runs (78 to 81 atoms): 12 to 30 s each on 16 vCPUs (AMD EPYC, Intel Xeon)."]}